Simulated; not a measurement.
{"formula": "Sc3S4", "space_group": "C2/m", "property": "orbital make-up of the electronic states", "method": {"name": "r²SCAN, with Löwdin's projections of the states", "program": "our DFT code", "known_error": "In our tests on 61 crystals, our DFT code and VASP agreed within 0.05 eV on a centre and 1 point on a share nine times in ten, but another choice of orbitals often changes a share by 10 to 60% of itself, and typically moves a centre by 0.1 eV, or by 0.3 for an early metal's d and 0.7 for a metal's p."}, "notes": ["Our DFT code projects the states on free atoms' orbitals, made orthogonal by Löwdin's method, and our own script averages over energy, so counts and shares are approximate.", "A shell's centre is the mean energy of the middle 80% of its filled states, over all its element's atoms, and its marks are the means around their 10% and 90% points. Its count includes its share of the bonds, so a formally empty shell has one too.", "Energies are from the Fermi level, and states are counted down to −17 eV. A shell may have gaps between its marks, so its centre is a mean and needn't be a level. Weight in a distant band can pull a mark far out, and the centre too.", "Densities of states are of both spins, and are converged to about 5%, except beside narrow peaks and in dips. Those at the Fermi level are averaged over about 0.1 eV, so beside a steep edge they take in its tail.", "The rest of the states lies in shells that aren't named, such as most elements' outer s, or in no orbital, as between the atoms. Most metals' empty p shells aren't projected on, so their neighbours' counts and shares take in part of that weight.", "The d shell of Sc is wide enough to take in part of the neighbours' states, so its weight in the filled states and at the Fermi level can be too high."], "structure": {"cell": {"a": 12.216, "b": 3.68, "c": 6.402, "beta": 101.36}, "sites": [["Sc", "2a", 0, 0, 0], ["Sc", "4i", 0.245, 0, 0.742], ["S", "4i", 0.1302, 0, 0.3652], ["S", "4i", 0.3754, 0, 0.1214]], "relaxed_in": "r²SCAN", "starting_structure": "a guess, made by putting other elements into another crystal's structure, and relaxing or resizing it with learned potentials"}, "values": {"filled_shells": {"Sc 3d": {"electrons_per_atom": 1.7, "centre_eV": null, "lower_mark_eV": null, "upper_mark_eV": -0.5}, "S 3p": {"electrons_per_atom": 4.8, "centre_eV": -4.4, "lower_mark_eV": -5.9, "upper_mark_eV": -3.0}}, "states_at_the_fermi_level_per_eV_per_atom": 0.3, "mean_states_per_eV_per_atom_in_ranges_from_the_fermi_level": {"−1.5 to 0 eV": 0.095, "−0.3 to 0 eV": 0.26, "0 to 0.3 eV": 0.32, "0 to 1.5 eV": 0.68}, "shares_at_the_fermi_level_percent": {"Sc 3d": 86, "S 3p": 9, "the rest": 6}, "states_at_the_fermi_level_per_eV_per_atom_of_its_element": {"Sc 3d": 0.61, "S 3p": 0.046}}, "ground_state": {"method": "r²SCAN", "program": "our DFT code", "energy_above_hull_meV_per_atom": 0, "magnetic_order": "none"}, "notes_on_the_results": {"notes": ["Part of Sc 3d lies far down, among the s bands, which pull its lower mark down to −10.5 eV, and can pull its centre too, which comes out at −4.23 eV, so neither is given as a value.", "Within 1.5 eV of the Fermi level the density of states, per eV and atom and averaged over about 0.1 eV, is highest (1.40) at the upper end of that range. Unaveraged, it is under 0.002, as in a gap or a very light band, from about −2.18 to −0.83 eV."]}, "run_times": {"this_property": ["Our DFT code, r²SCAN single point with density of states (7 atoms, 600 k-points, 3,971-point k-mesh for the density of states): 28 s on 16 vCPUs (AMD EPYC)."]}}